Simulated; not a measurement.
{"material": "Pm-3m TbHg(110) on F-43m AlSb(110)", "family": "metals on semiconductors and insulators", "design": {"substrate": "AlSb", "film": "TbHg", "fit": 1}, "method": "One abrupt interface between two stoichiometric slabs in vacuum, at 0 K, with the film strained to the substrate. Indices are on the axes of each space group's standard setting. Each crystal was relaxed beforehand in r²SCAN+rVV10 in VASP. The learned potential PET-MAD ranked its faces and endings, and with D3 chose the arrangement, and but for magnetic metals and some other magnets set the film's thinning and inner displacements and each slab's far face, which DFT holds as they are. r²SCAN+rVV10 in our DFT code (PAW, 480 eV, dipole correction) relaxed up to 6 Å on each side of the interface, and the same atoms of each slab alone, for up to three pairs of endings. The values are those of the pair with the highest work of separation less the cost of its two cuts, which is the potential's less what the bare slabs gain in DFT. Band edges are those of the unstrained bulk crystals in HSE06, plus any spin–orbit shift from r²SCAN in VASP, lined up by the atoms' potentials in each slab's middle, and followed to the interface along any field there.", "check_against_measurements": {"summary": "The barriers were compared with published measurements on 249 pairs, whatever face was measured and with a pair's two barriers related by its measured gap, and were 0.45 eV off for electrons and 0.53 for holes (root mean square), with the largest misses on wide gaps. Their differences between two substrates under one metal beat predicting none, though for electrons only narrowly without the gaps of over 5 eV, but those between two metals on one substrate didn't: they were 0.44 eV off against 0.38, though 70% of those measured at 0.2 eV or more had the right sign. The works were compared with those of 62 pairs, mostly from liquid drops on ceramics or glass and then raised by 28% (the median by which the solid metals' calculated surface energies exceed their liquids' measured surface tensions), and were 0.76 J/m² too high on average, most of all on nitrides, SiC and diamond, and their differences were worse than predicting none (1.04 against 0.54 J/m²). The dipole is unchecked. Where two metals' barriers were calculated to differ by 0.65 eV or more, the measured difference was typically a third of that, so a ranking of metals is the calculation's, and may not hold in real contacts. The 25 electron barriers that were calculated at 0.6 eV or less, with 1.5 eV or more for holes, were 0.5 eV too low on average. About a fifth of the library was added after this comparison: most of its magnets, ordered alloys and semimetals, every crystal of over 24 atoms, and those with Pr, Nd or a noble gas. Eleven electron barriers with those metals, seven of them Cr's, were then 0.77 eV off, or 0.43 without Cr on BN, which was 2.2 eV too low. Three more were stopped unfinished.", "properties": {"electron barrier": {"bar": "missed, with an error in a change of substrate of 0.63 eV, against a bar of 0.40 and 1.31 for predicting no change", "least_change_taken_as_resolved": "0.65 eV"}, "hole barrier": {"bar": "missed, with an error in a change of substrate of 0.80 eV, against a bar of 0.40 and 1.71 for predicting no change", "least_change_taken_as_resolved": "0.8 eV"}}, "failed": {"a barrier's change between two metals on one substrate": "an error of 0.44 eV, against a bar of 0.40 and 0.38 for predicting no change", "work of separation": "an error in a change of 1.04 J/m², against a bar of 0.45 and 0.54 for predicting no change"}}, "known_limit": "Against measurements of liquid metals on crystals with a gap, this method's works of separation did worse than predicting no change. They are those of ideal, clean faces, and can be many times the measured ones, above all on diamond, SiC and nitrides. Where our DFT code holds a lanthanide's 4f shell in the core, it uses pslibrary's PAW files with an added f projector. That projector was set by agreement with VASP, so a repeat in VASP isn't wholly independent. Our DFT code often warns that a k-mesh, which is shifted off Γ, lacks the crystal's symmetry. For 107 bulk crystals with that warning, the HSE06 gaps were within 0.1 eV of VASP's. Its effect on the slabs is untested.", "warnings": ["The 4f electrons of Tb are held in the core, as for a trivalent atom, by pslibrary's PAW files with an added f projector that was set by agreement with VASP.", "Nothing tests how far the two crystals would react in time, or whether this interface could be grown. Other faces, endings or oxygen contents can give very different values."], "substrate": {"formula": "AlSb", "space_group": "F-43m", "lattice_lengths_A": [6.165, 6.165, 6.165], "face": "(110)", "cells_in_the_ending": 1, "outer_planes_before_relaxing": "AlSb, AlSb at 2.2 Å", "on_the_relaxed_bare_face": "each element's outermost atom lies at a depth of 0.0 Å for Sb and 0.8 Å for Al", "hse06_gap_eV": 1.55, "r2scan_rvv10_gap_without_spin_orbit_coupling_eV": 1.45, "spin_orbit_coupling_included": true, "bare_ionisation_energy_eV": 5.07, "bare_electron_affinity_eV": 3.51}, "film": {"formula": "TbHg", "space_group": "Pm-3m", "lattice_lengths_A": [3.695, 3.695, 3.695], "face": "(110)", "cells_in_the_ending": 1, "outer_planes_before_relaxing": "TbHg, TbHg at 2.6 Å", "on_the_relaxed_bare_face": "each element's outermost atom lies at a depth of 0.0 Å for Tb and 0.0 Å for Hg", "note": "The lattice lengths are the unstrained crystal's, and the bare levels the strained film's.", "bare_work_function_eV": 3.68}, "fit": "4 cells of TbHg(110) on 3 of AlSb(110), with [001] along [1-1-2], in 80.6 Å² and 106 atoms; the film is strained by +2.2% and +2.2% in the plane and −1.6% along its normal", "values": {"electron_barrier_eV": 0.77, "hole_barrier_eV": 0.78, "work_of_separation_J_per_m2": 1.48, "shortest_distance_across_A": 2.74, "interface_dipole_eV": -0.61}, "standard_errors": {}, "definitions": {"electron_barrier_eV": "The substrate's conduction edge less the Fermi level.", "hole_barrier_eV": "The Fermi level less the substrate's valence edge.", "work_of_separation_J_per_m2": "The energy to part the interface into two relaxed slabs, with the film still strained.", "shortest_distance_across_A": "The shortest distance between an atom of the substrate and one of the film.", "interface_dipole_eV": "How far joining raises the film's levels against the substrate's, from where a common vacuum level puts them."}, "search": ["the learned potential PET-MAD, with D3's dispersion, relaxed 32 placings, and has a work of separation of 1.54 J/m² for this one", "AlSb ends, before relaxing and in one cell of its face, in AlSb, AlSb at 2.2 Å", "TbHg ends, before relaxing and in one cell of its face, in TbHg, TbHg at 2.6 Å", "the potential has no spin, and was given Y in place of Tb"], "other_endings": [], "bonding": "shortest distance across 2.74 Å (Hg–Al, the film's atom first); contacts within 1.17 times their covalent radii and 0.7 Å of both atoms' shortest: Hg–Al 2.5 per nm² at 2.74–2.82 Å, Tb–Al 6.2 per nm² at 2.88–3.57 Å, Tb–Sb 7.4 per nm² at 2.94–3.48 Å, Hg–Sb 2.5 per nm² at 3.00–3.16 Å", "structure": {"cell_A": [[4.359, 6.165, 0.0], [-8.719, 6.165, 0.0], [0.0, 0.0, 48.0]], "symbols": "Al Sb Al Sb Al Sb Al Sb Al Sb Al Sb Al Sb Al Sb Al Sb Al Sb Al Sb Al Sb Al Sb Al Sb Al Sb Al Sb Al Sb Al Sb Al Sb Al Sb Al Sb Al Sb Al Sb Al Sb Al Sb Al Sb Al Sb Al Sb Al Sb Al Sb Al Sb Al Sb Al Sb Tb Hg Tb Hg Tb Hg Tb Hg Tb Hg Tb Hg Tb Hg Tb Hg Tb Hg Tb Hg Tb Hg Tb Hg Tb Hg Tb Hg Tb Hg Tb Hg Tb Hg Tb Hg Tb Hg Tb Hg", "substrate_atoms": 66, "positions_from_the_learned_potential_A": [[-4.37, 6.65, 7.46], [-2.18, 7.9, 6.65], [-2.18, 9.22, 8.98], [-4.36, 10.77, 9.12], [-4.36, 6.19, 11.28], [-2.18, 7.74, 11.23], [-2.18, 9.25, 13.44], [-4.36, 10.79, 13.44], [-4.36, 6.17, 15.62], [-2.18, 7.71, 15.62], [-2.18, 9.25, 17.8], [-4.36, 10.79, 17.8], [-4.36, 6.17, 19.98], [-2.18, 7.71, 19.98], [-2.18, 9.25, 22.16], [-4.36, 10.79, 22.16], [-4.34, 6.18, 24.33], [-2.14, 7.68, 24.29], [-2.12, 9.35, 26.34], [-4.42, 10.67, 26.33], [-4.31, 6.34, 28.78], [-2.07, 8.03, 28.6], [-0.01, 0.49, 7.46], [-6.54, 7.9, 6.65], [-6.54, 9.22, 8.98], [0.0, 4.61, 9.12], [-0.0, 0.02, 11.28], [-6.54, 7.74, 11.23], [-6.54, 9.25, 13.44], [0.0, 4.62, 13.44], [0.0, 0.0, 15.62], [-6.54, 7.71, 15.62], [-6.54, 9.25, 17.8], [0.0, 4.62, 17.8], [-8.72, 6.17, 19.98], [-6.54, 7.71, 19.98], [2.18, 3.08, 22.16], [0.0, 4.62, 22.16], [4.32, 6.19, 24.28], [-6.56, 7.67, 24.31], [2.08, 3.02, 26.48], [-0.02, 4.65, 26.59], [-4.39, 11.87, 28.63], [-6.71, 7.69, 28.69], [-0.01, 6.65, 7.46], [-2.18, 1.73, 6.65], [-2.18, 3.06, 8.98], [-4.36, 4.61, 9.12], [-0.0, 6.19, 11.28], [-2.18, 1.57, 11.23], [-2.18, 3.08, 13.44], [-4.36, 4.62, 13.44], [0.0, 6.17, 15.62], [-2.18, 1.54, 15.62], [-2.18, 3.08, 17.8], [-4.36, 4.62, 17.8], [0.0, 6.17, 19.98], [-2.18, 1.54, 19.98], [-2.18, 3.08, 22.16], [-4.36, 4.62, 22.16], [0.02, 6.13, 24.35], [-2.2, 1.56, 24.36], [-2.17, 3.08, 26.54], [-4.3, 4.7, 26.6], [-0.07, 6.07, 28.89], [-2.11, 1.51, 28.74], [0.02, 0.65, 41.3], [-5.43, 6.82, 41.35], [-6.52, 5.28, 38.78], [1.11, 2.2, 38.79], [0.02, 0.66, 36.21], [-5.43, 6.82, 36.21], [-6.51, 5.19, 33.67], [1.18, 2.25, 33.66], [0.03, 0.9, 31.17], [-5.35, 6.41, 31.27], [-4.34, 3.74, 41.3], [-1.07, 3.74, 41.35], [-2.16, 2.2, 38.78], [-3.25, 5.28, 38.79], [-4.34, 3.74, 36.21], [-1.07, 3.74, 36.21], [-2.2, 2.27, 33.66], [-3.26, 5.22, 33.71], [-4.16, 3.49, 30.49], [-0.96, 3.96, 30.91], [2.2, 3.74, 41.3], [-3.25, 9.91, 41.35], [-4.34, 8.36, 38.78], [3.29, 5.28, 38.79], [2.2, 3.74, 36.21], [-3.25, 9.9, 36.21], [-4.4, 8.39, 33.59], [3.3, 5.29, 33.65], [2.35, 3.81, 30.84], [-3.26, 10.19, 31.03], [-2.16, 6.82, 41.3], [1.11, 6.82, 41.35], [0.02, 5.28, 38.78], [-1.07, 8.36, 38.79], [-2.16, 6.82, 36.21], [1.11, 6.82, 36.21], [0.05, 5.18, 33.68], [-1.04, 8.42, 33.58], [-2.29, 6.75, 31.22], [1.08, 6.73, 31.39]], "relaxed_positions_A": [[-4.37, 6.65, 7.46], [-2.18, 7.9, 6.65], [-2.18, 9.22, 8.98], [-4.36, 10.77, 9.12], [-4.36, 6.19, 11.28], [-2.18, 7.74, 11.23], [-2.18, 9.25, 13.44], [-4.36, 10.79, 13.44], [-4.36, 6.17, 15.62], [-2.18, 7.71, 15.62], [-2.18, 9.25, 17.8], [-4.36, 10.79, 17.8], [-4.36, 6.17, 19.98], [-2.18, 7.71, 19.98], [-2.18, 9.25, 22.16], [-4.36, 10.79, 22.16], [-4.33, 6.18, 24.34], [-2.14, 7.7, 24.3], [-2.1, 9.36, 26.36], [-4.42, 10.66, 26.33], [-4.26, 6.36, 28.81], [-2.02, 8.03, 28.61], [-0.01, 0.49, 7.46], [-6.54, 7.9, 6.65], [-6.54, 9.22, 8.98], [0.0, 4.61, 9.12], [-0.0, 0.02, 11.28], [-6.54, 7.74, 11.23], [-6.54, 9.25, 13.44], [0.0, 4.62, 13.44], [0.0, 0.0, 15.62], [-6.54, 7.71, 15.62], [-6.54, 9.25, 17.8], [0.0, 4.62, 17.8], [-8.72, 6.17, 19.98], [-6.54, 7.71, 19.98], [2.18, 3.08, 22.16], [0.0, 4.62, 22.16], [4.32, 6.19, 24.29], [-6.56, 7.67, 24.31], [2.06, 3.02, 26.48], [-0.04, 4.64, 26.6], [-4.36, 11.89, 28.63], [-6.68, 7.68, 28.68], [-0.01, 6.65, 7.46], [-2.18, 1.73, 6.65], [-2.18, 3.06, 8.98], [-4.36, 4.61, 9.12], [-0.0, 6.19, 11.28], [-2.18, 1.57, 11.23], [-2.18, 3.08, 13.44], [-4.36, 4.62, 13.44], [0.0, 6.17, 15.62], [-2.18, 1.54, 15.62], [-2.18, 3.08, 17.8], [-4.36, 4.62, 17.8], [0.0, 6.17, 19.98], [-2.18, 1.54, 19.98], [-2.18, 3.08, 22.16], [-4.36, 4.62, 22.16], [0.0, 6.13, 24.36], [-2.21, 1.56, 24.36], [-2.2, 3.07, 26.58], [-4.29, 4.74, 26.6], [-0.12, 6.01, 28.93], [-2.13, 1.44, 28.75], [0.01, 0.67, 41.3], [-5.43, 6.84, 41.35], [-6.52, 5.3, 38.79], [1.11, 2.22, 38.8], [0.02, 0.68, 36.22], [-5.43, 6.84, 36.22], [-6.52, 5.18, 33.68], [1.17, 2.23, 33.73], [0.06, 0.91, 31.17], [-5.4, 6.48, 31.3], [-4.34, 3.76, 41.3], [-1.07, 3.76, 41.35], [-2.16, 2.22, 38.79], [-3.25, 5.3, 38.8], [-4.34, 3.76, 36.22], [-1.07, 3.76, 36.22], [-2.19, 2.28, 33.66], [-3.31, 5.22, 33.68], [-4.21, 3.53, 30.6], [-0.97, 3.94, 30.88], [2.19, 3.76, 41.3], [-3.25, 9.93, 41.35], [-4.34, 8.39, 38.79], [3.29, 5.3, 38.8], [2.2, 3.76, 36.22], [-3.25, 9.92, 36.22], [-4.39, 8.4, 33.62], [3.31, 5.29, 33.62], [2.39, 3.78, 30.89], [-3.19, 10.14, 31.09], [-2.17, 6.84, 41.3], [1.11, 6.84, 41.35], [0.02, 5.3, 38.79], [-1.07, 8.38, 38.8], [-2.16, 6.84, 36.22], [1.11, 6.84, 36.22], [0.03, 5.19, 33.65], [-1.02, 8.41, 33.62], [-2.29, 6.76, 31.24], [1.08, 6.73, 31.38]], "largest_force_eV_per_A": 0.028}, "run_times": ["structure search with the learned potential PET-MAD and D3 (106 atoms): 207 s on 16 vCPUs (AMD EPYC).", "r²SCAN+rVV10 potentials and edges of a bulk crystal in our DFT code (2 atoms): 8 s on 16 vCPUs (AMD EPYC).", "HSE06 band edges of a bulk crystal in our DFT code (2 atoms): 15 s on 16 vCPUs (AMD EPYC).", "r²SCAN+rVV10 relaxation of a slab in our DFT code, 3 runs (40 to 106 atoms): 48 to 284 s each on 16 vCPUs (Intel Xeon).", "r²SCAN+rVV10 single point of a slab in our DFT code, 3 runs (40 to 106 atoms): 29 to 444 s each on 16 vCPUs (Intel Xeon)."]}